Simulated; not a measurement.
{"subject": "a clean grain boundary", "material": "TiN (rock salt)", "boundary": "Σ21 (541)[-111] symmetric tilt boundary", "method": "Plane-wave PAW DFT in our DFT code, at 0 K, without vibrations or spin–orbit coupling. The cell is a periodic bicrystal of 148 atoms, with two equivalent boundaries about 13 Å apart. r²SCAN relaxed its atoms (to 0.01 eV/Å, from a shaken start in place of the program's test for saddles) and its third vector, with the other two held at r²SCAN's bulk lattice. The boundary's energy is the bicrystal's excess over the perfect crystal, on the same k-points in the plane. The work of separation is the energy to part one boundary into two faces in the same repeat, so it has no plastic work and no larger reconstruction. The faces are as the cut leaves them, and may keep part of the boundary. r²SCAN relaxed the faces on a coarser mesh, and their energy is on the bicrystal's. The values in PBEsol and RPBE are single points on r²SCAN's structures, scaled evenly to each method's own bulk volume. The bicrystal's mesh has 60 k-points, a Gaussian smearing of 0.15 eV is extrapolated to none, and the smooth cutoff's middle is 510 eV in r²SCAN, 480 eV in PBEsol and 480 eV in RPBE. The search for lower electronic states was on for these energies.", "search": "Potentials only proposed the structures. 1,336 trials, many with annealing, varied the grains' slide and the boundary's number of atoms, in one coincidence cell alone, at the crystal's own composition. Most ran on the learned potential NEP89, and the learned potential PET-MAD ranked the best. The first two searches, which were independent, ended on the same energy. r²SCAN relaxed 3 candidates, and this is the lowest that ended soundly, or the simplest within 0.003 J/m² plus 0.7% of it. The cut is the weakest that the potential found among 124 flat and wavy ones.", "lab_check": "Our energies of conducting compounds' boundaries have no lab check, as we found no usable measurement.", "our_tests": "These are of samples from all our crystals. Of 62 boundaries searched again, about three times as long and from other seeds, 4 fell by 3 to 5% in energy and no other by over 1%. In 30, grains 1.7 times as thick changed the energy by 1.3% on average (at most 6.5%), and the excess volume by 0.03 Å (10% of its mean). Relaxing 13 again, with no symmetry and the program's own tolerances and test for saddles, left 12 within 0.5%, while one grain of the other transformed. On six, VASP's r²SCAN was within 3% of our DFT code's in the work of separation, and in the energy within 4%, or 0.003 J/m² for a twin of 0.02.", "doubts": ["Its work of separation is an upper bound, as a larger repeat or a further search may find a weaker cut."], "geometry": {"relation": "The upper grain is the lower one turned by 180° about the boundary's normal.", "disorientation_deg": 21.8, "lower_grain's_directions": {"x": "[-111]", "y": "[1-23]"}, "r²SCAN_lattice_constants_A": [4.232, 4.232, 4.232], "in_series": ["symmetric tilt about [-111], at 21.8° (the tilt angle, which is 0° on (110))"]}, "boundary_energy_J_m2": {"r²SCAN": 2.4, "PBEsol": 2.485, "RPBE": 2.038}, "work_of_separation_J_m2": {"r²SCAN": 2.62, "PBEsol": 2.74, "RPBE": 1.8}, "agreement": "The methods agree on the sign of the boundary's energy, and span 19% of r²SCAN's value. The methods agree on the sign of the work of separation, and span 36% of r²SCAN's value.", "r²SCAN_plain_faces": {"about": "r²SCAN relaxed the perfect crystal's slab, 14 Å thick or more and in its smallest repeat, at the flat cut on this plane that the potential found weakest. Where the grains' planes differ, it's the mean of their two slabs. They weren't rebuilt, and here lie well above the faces that the boundary's own cut leaves. The work to those faces is the work of that cleaving less the boundary's energy.", "work_of_cleaving_the_perfect_crystal_J_m2": 5.86, "work_of_separation_to_those_faces_J_m2": 3.46}, "r²SCAN_form": {"about": "A bond joins unlike atoms within 2.64 Å, so any between like atoms go uncounted. An atom is disturbed if its nearest shells, of twelve or more atoms, lie, as a root mean square, over a tenth of the shortest bond from their places in either grain. A hole's radius is the distance from its middle to the nearest nucleus. Counts are for one boundary.", "excess_volume_A3_per_A2": 0.48, "repeat_in_coincidence_cells": 1, "repeat's_area_A2": 58.0, "the_boundary's_plane_is": "no mirror or glide plane", "disturbed_atoms_per_nm2": 55.1, "net_bonds_missing_per_nm2": 15.5, "bonds_cut_in_separation_per_nm2": 19.0, "shortest_distances_A": {"bicrystal": {"N–N": 2.57, "N–Ti": 1.92, "Ti–Ti": 2.61}, "bulk": {"N–N": 2.99, "N–Ti": 2.12, "Ti–Ti": 2.99}}, "roomiest_hole's_radius_A": {"bicrystal": 2.06, "bulk": 1.83}}, "r²SCAN_sites": {"about": "The 12 most disturbed of the boundary's unlike sites, and then the bulk's.", "columns": ["element", "height_over_the_boundary_A", "in_each_repeat", "bonds", "shortest_bond_A", "mean_bond_A", "voronoi_volume_A3", "bader_charge_e"], "rows": [["Ti", 0.9, 1, 4, 2.02, 2.08, 13.0, 1.67], ["Ti", 0.09, 1, 5, 1.98, 2.03, 9.9, 1.68], ["Ti", 1.43, 1, 4, 1.98, 2.01, 11.3, 1.38], ["N", -0.6, 1, 4, 2.05, 2.08, 13.1, -1.66], ["N", 0.12, 1, 5, 1.98, 2.03, 9.9, -1.67], ["N", -1.18, 1, 4, 1.92, 1.98, 11.0, -1.56], ["Ti", -1.18, 1, 5, 1.99, 2.06, 10.3, 1.65], ["N", 1.39, 1, 5, 1.95, 2.07, 10.3, -1.66], ["Ti", -0.22, 1, 5, 2.02, 2.17, 11.6, 1.82], ["N", 0.26, 1, 6, 2.08, 2.27, 11.8, -1.82], ["Ti", 2.54, 1, 5, 1.95, 2.07, 11.0, 1.72], ["N", -2.31, 1, 5, 1.99, 2.06, 10.8, -1.73], ["Ti", "bulk", null, 6, 2.12, 2.12, 9.5, 1.83], ["N", "bulk", null, 6, 2.12, 2.12, 9.5, -1.83]]}, "r²SCAN_other_forms": [{"repeat_in_coincidence_cells": 1, "boundary_energy_J_m2": 2.404, "excess_volume_A3_per_A2": 0.44}, {"repeat_in_coincidence_cells": 1, "boundary_energy_J_m2": 2.436, "excess_volume_A3_per_A2": 0.37}], "r²SCAN_structure": {"about": "The relaxed bicrystal, in Cartesian Å. One boundary lies at z = 12.56, and the other at about 0.", "cell": [[7.33, 0.0, 0.0], [0.0, 7.918, 0.0], [0.0, 0.0, 25.121]], "atoms": ["Ti 1.30 1.60 0.09", "N 2.48 3.27 0.10", "N 4.96 1.61 0.12", "Ti 6.21 3.33 0.15", "N 0.05 5.07 0.26", "Ti 1.14 6.73 0.90", "N 2.40 0.55 1.39", "Ti 6.09 0.65 1.43", "Ti 3.71 2.26 1.54", "N 7.32 2.26 1.59", "N 4.89 4.02 1.67", "Ti 1.27 3.99 1.73", "N 2.46 5.70 2.02", "Ti 6.14 5.58 2.10", "N 7.33 7.32 2.47", "Ti 3.53 7.38 2.54", "N 4.85 1.15 2.89", "Ti 1.19 1.17 2.90", "N 2.43 2.87 3.14", "Ti 6.10 2.87 3.17", "Ti 3.66 4.58 3.36", "N 7.32 4.55 3.41", "N 4.88 6.22 3.76", "Ti 1.18 6.22 3.78", "Ti 6.09 7.90 4.12", "N 2.44 0.01 4.14", "Ti 3.67 1.73 4.46", "N 7.30 1.73 4.49", "N 4.86 3.43 4.76", "Ti 1.21 3.44 4.76", "N 2.44 5.11 5.06", "Ti 6.08 5.11 5.08", "N 7.32 6.79 5.42", "Ti 3.66 6.78 5.43", "Ti 1.22 0.59 5.76", "N 4.87 0.59 5.76", "N 2.42 2.29 6.09", "Ti 6.11 2.28 6.11", "Ti 3.65 3.98 6.38", "N 7.31 3.98 6.40", "N 4.88 5.66 6.73", "Ti 1.20 5.65 6.73", "Ti 6.10 7.38 7.03", "N 2.45 7.36 7.03", "N 7.30 1.16 7.39", "Ti 3.65 1.18 7.41", "Ti 1.18 2.86 7.73", "N 4.86 2.85 7.74", "N 2.42 4.54 8.03", "Ti 6.08 4.51 8.04", "N 0.01 6.22 8.33", "Ti 3.66 6.23 8.35", "Ti 1.25 0.05 8.61", "N 4.87 0.04 8.67", "N 2.41 1.73 9.06", "Ti 6.09 1.72 9.12", "Ti 3.60 3.41 9.35", "N 7.28 3.40 9.39", "N 4.88 5.07 9.66", "Ti 1.19 5.05 9.71", "Ti 6.14 6.85 9.91", "N 2.45 6.81 9.92", "N 0.01 0.60 10.25", "Ti 3.75 0.61 10.44", "Ti 1.18 2.26 10.71", "N 4.82 2.31 10.77", "Ti 6.02 3.94 11.03", "N 2.39 3.96 11.06", "N 7.31 5.68 11.23", "Ti 3.61 5.70 11.26", "N 4.89 7.31 11.38", "Ti 1.27 7.47 11.38", "N 2.39 1.18 11.96", "Ti 3.54 2.90 12.34", "Ti 6.03 6.31 12.65", "N 4.85 4.65 12.66", "N 2.37 6.31 12.68", "Ti 1.12 4.59 12.71", "N 7.28 2.85 12.82", "Ti 6.20 1.19 13.46", "N 4.93 7.37 13.95", "Ti 1.24 7.27 13.99", "Ti 3.62 5.66 14.10", "N 0.01 5.66 14.15", "N 2.44 3.90 14.24", "Ti 6.06 3.93 14.29", "N 4.87 2.22 14.58", "Ti 1.19 2.34 14.66", "N 0.00 0.60 15.03", "Ti 3.80 0.53 15.10", "N 2.48 6.77 15.45", "Ti 6.14 6.75 15.46", "N 4.90 5.05 15.70", "Ti 1.23 5.05 15.73", "Ti 3.67 3.34 15.92", "N 0.01 3.37 15.97", "N 2.45 1.70 16.32", "Ti 6.15 1.69 16.34", "Ti 1.24 0.02 16.68", "N 4.89 7.91 16.70", "Ti 3.66 6.19 17.02", "N 0.03 6.19 17.05", "N 2.47 4.49 17.32", "Ti 6.12 4.48 17.32", "N 4.89 2.81 17.63", "Ti 1.25 2.81 17.64", "N 0.01 1.12 17.98", "Ti 3.67 1.14 17.99", "Ti 6.11 7.33 18.32", "N 2.47 7.33 18.32", "N 4.91 5.62 18.65", "Ti 1.22 5.64 18.67", "Ti 3.68 3.94 18.94", "N 0.02 3.94 18.96", "N 2.45 2.26 19.29", "Ti 6.13 2.27 19.29", "Ti 1.23 0.54 19.59", "N 4.88 0.56 19.59", "N 0.03 6.76 19.95", "Ti 3.68 6.74 19.98", "Ti 6.15 5.06 20.30", "N 2.47 5.07 20.30", "N 4.91 3.38 20.59", "Ti 1.25 3.41 20.60", "N 7.32 1.69 20.89", "Ti 3.68 1.69 20.91", "Ti 6.08 7.87 21.17", "N 2.46 7.88 21.23", "N 4.92 6.19 21.62", "Ti 1.24 6.20 21.68", "Ti 3.73 4.51 21.91", "N 0.05 4.51 21.95", "N 2.45 2.84 22.22", "Ti 6.14 2.87 22.27", "Ti 1.19 1.07 22.47", "N 4.88 1.11 22.48", "N 7.33 7.32 22.81", "Ti 3.58 7.30 23.00", "Ti 6.15 5.66 23.27", "N 2.51 5.60 23.33", "Ti 1.31 3.98 23.59", "N 4.94 3.96 23.62", "N 0.02 2.24 23.79", "Ti 3.72 2.21 23.82", "N 2.44 0.61 23.94", "Ti 6.06 0.45 23.94", "N 4.94 6.73 24.52", "Ti 3.79 5.01 24.90"]}, "notes_on_the_results": {"doubts": ["In r²SCAN, PBEsol and RPBE the cleaved cell is spin-polarised."]}, "run_times": ["search for the boundary's low forms, on the learned potential NEP89 (in LAMMPS) and the learned potential PET-MAD, 2 runs: 550 to 1,466 s each on 16 vCPUs (AMD EPYC).", "r²SCAN relaxation of the bulk, in our DFT code (2 atoms): 16 s on 16 vCPUs (AMD EPYC).", "r²SCAN relaxation of one form of the boundary, with single points of it and of the perfect crystal, in our DFT code, 3 runs (144 to 148 atoms): 510 to 807 s each on 32 vCPUs (AMD EPYC, Intel Xeon).", "r²SCAN single points of the bicrystal and the perfect crystal, in our DFT code, 3 runs (144 to 148 atoms): 1,221 to 2,085 s each on 32 vCPUs (Intel Xeon).", "search for the weakest cut, on the learned potential PET-MAD (148 atoms): 149 s on 16 vCPUs (AMD EPYC).", "r²SCAN relaxation and single point of the cleaved cell, in our DFT code (148 atoms): 4,448 s on 32 vCPUs (AMD EPYC).", "PBEsol relaxation of the bulk, in our DFT code (2 atoms): 14 s on 16 vCPUs (AMD EPYC).", "PBEsol single points of the bicrystal and the perfect crystal, in our DFT code (148 atoms): 1,079 s on 32 vCPUs (Intel Xeon).", "PBEsol single point of the cleaved cell, in our DFT code (148 atoms): 1,523 s on 32 vCPUs (Intel Xeon).", "RPBE relaxation of the bulk, in our DFT code (2 atoms): 17 s on 16 vCPUs (AMD EPYC).", "RPBE single points of the bicrystal and the perfect crystal, in our DFT code (148 atoms): 878 s on 32 vCPUs (Intel Xeon).", "RPBE single point of the cleaved cell, in our DFT code (148 atoms): 1,274 s on 32 vCPUs (Intel Xeon).", "search for the perfect crystal's weakest flat cut, on the learned potential PET-MAD (86 atoms): 32 s on 8 vCPUs (Intel Xeon).", "r²SCAN relaxation and single point of the cleaved cell, in our DFT code (86 atoms): 2,947 s on 16 vCPUs (AMD EPYC)."]}